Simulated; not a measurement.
{"material": "F-43m CuCl(110) on Pm-3m Ca₃SnO(110)", "family": "junctions of semiconductors and insulators", "design": {"substrate": "Ca3SnO", "film": "CuCl", "fit": 1}, "method": "One abrupt interface between two stoichiometric slabs in vacuum, at 0 K, with the film strained to the substrate. Each crystal was relaxed beforehand in r²SCAN+rVV10 in VASP. The learned potential PET-MAD ranked its faces and endings, and with D3 chose the arrangement, and but for a ferromagnet set the film's thinning and inner displacements and each slab's far face, which DFT holds as they are. r²SCAN+rVV10 in our DFT code (PAW, 480 eV, dipole correction) relaxed up to 6 Å on each side of the interface, and the same atoms of each slab alone, for up to three pairs of endings. The values are those of the pair with the highest work of separation less what its two cuts cost in the potential. Band edges are those of the unstrained bulk crystals in HSE06, plus any spin–orbit shift from r²SCAN in VASP, lined up by the atoms' potentials in each slab's middle, and followed to the interface along any field there.", "check_against_measurements": {"summary": "The valence offsets were compared with published measurements on 103 pairs, whatever face was measured, and the conduction offsets on 40, many of them derived from measured gaps. They were 0.91 and 0.93 eV off (root mean square). Half of the valence offsets were within 0.38 eV, but 19 missed by over 1 eV, and the worst by 3.9 eV. Sorted afterwards, those with a face that is said to be made neutral by a partly filled plane, or with a warning of a field, did no better than predicting no change, and those with a gap of over 6 eV were about 1.2 eV off. The work and the dipole are unchecked. About a fifth of the library was added after this comparison: most of its magnets, ordered alloys and semimetals, every crystal of over 24 atoms, and those with Pr, Nd or a noble gas.", "properties": {"valence offset": {"bar": "missed, with a mean error in a change of 0.92 eV, against a bar of 0.35 and 1.76 for predicting no change", "least_change_taken_as_resolved": "0.95 eV"}, "conduction offset": {"bar": "missed, with a mean error in a change of 0.70 eV, against a bar of 0.35 and 1.42 for predicting no change", "least_change_taken_as_resolved": "0.95 eV"}}}, "warnings": ["Nothing tests whether the two crystals would react, or whether this interface could be grown. Other faces, endings or oxygen contents can give very different values."], "caution": "Some of these results are doubtful; see the notes after them.", "substrate": {"formula": "Ca3SnO", "space_group": "Pm-3m", "lattice_lengths_A": [4.809, 4.809, 4.809], "face": "(110)", "cells_in_the_ending": 1, "outer_planes_before_relaxing": "Ca, CaSnO at 1.7 Å", "hse06_gap_eV": 0.24, "spin_orbit_coupling_included": true, "bare_ionisation_energy_eV": 1.86, "bare_electron_affinity_eV": 1.62}, "film": {"formula": "CuCl", "space_group": "F-43m", "lattice_lengths_A": [5.329, 5.329, 5.329], "face": "(110)", "cells_in_the_ending": 1, "outer_planes_before_relaxing": "CuCl, CuCl at 1.9 Å", "hse06_gap_eV": 2.36, "spin_orbit_coupling_included": true, "bare_ionisation_energy_eV": 5.85, "bare_electron_affinity_eV": 3.49}, "fit": "3 cells of CuCl(110) on 2 of Ca₃SnO(110), with [1-1-2] along [1-10], in 65.4 Å² and 142 atoms; the film is strained by +4.2% and +4.2% in the plane and −5.4% along its normal", "values": {"valence_offset_eV": -2.45, "conduction_offset_eV": -0.32, "work_of_separation_J_per_m2": 1.72, "shortest_distance_across_A": 2.49, "interface_dipole_eV": 1.54, "alignment": "a broken gap (type III), with the lower conduction edge in CuCl and the higher valence edge in Ca₃SnO"}, "standard_errors": {"valence_offset_eV": 0.2, "conduction_offset_eV": 0.2}, "definitions": {"valence_offset_eV": "The film's valence edge less the substrate's.", "conduction_offset_eV": "The film's conduction edge less the substrate's.", "work_of_separation_J_per_m2": "The energy to part the interface into two relaxed slabs, with the film still strained.", "shortest_distance_across_A": "The shortest distance between an atom of the substrate and one of the film.", "interface_dipole_eV": "How far joining raises the film's levels against the substrate's, from where a common vacuum level puts them.", "standard_errors": "Rough allowances for tied endings, a field in a slab or charge in r²SCAN's bands. They aren't statistical, and leave out the method's own error."}, "search": ["the learned potential PET-MAD, with D3's dispersion, relaxed 32 placings, and has a work of separation of 1.85 J/m² for this one", "Ca₃SnO ends, before relaxing and in one cell of its face, in Ca, CaSnO at 1.7 Å", "CuCl ends, before relaxing and in one cell of its face, in CuCl, CuCl at 1.9 Å"], "other_endings": [], "bonding": "shortest distance across 2.49 Å (Cu–Sn, the film's atom first); contacts within 1.17 times their covalent radii and 0.7 Å of both atoms' shortest: Cu–Sn 6.1 per nm² at 2.49–2.69 Å, Cl–Ca 12.2 per nm² at 2.70–3.07 Å, Cu–Ca 4.6 per nm² at 2.77–3.13 Å", "structure": {"cell_A": [[0.0, 6.801, 0.0], [-9.618, 0.0, 0.0], [0.0, 0.0, 57.6]], "symbols": "Ca Ca Sn O Ca Ca Ca Sn O Ca Ca Ca Sn O Ca Ca Ca Sn O Ca Ca Ca Sn O Ca Ca Ca Sn O Ca Ca Ca Sn O Ca Ca Ca Sn O Ca Ca Ca Sn O Ca Ca Ca Sn O Ca Ca Ca Sn O Ca Ca Ca Sn O Ca Ca Ca Sn O Ca Ca Ca Sn O Ca Cu Cl Cu Cl Cu Cl Cu Cl Cu Cl Cu Cl Cu Cl Cu Cl Cu Cl Cu Cl Cu Cl Cu Cl Cu Cl Cu Cl Cu Cl Cu Cl Cu Cl Cu Cl Cu Cl Cu Cl Cu Cl Cu Cl Cu Cl Cu Cl Cu Cl Cu Cl Cu Cl Cu Cl Cu Cl Cu Cl Cu Cl Cu Cl Cu Cl Cu Cl Cu Cl Cu Cl", "substrate_atoms": 70, "positions_from_the_learned_potential_A": [[-2.41, 5.44, 6.71], [-4.81, 3.31, 8.02], [-4.81, 6.73, 8.11], [-2.41, 3.6, 8.06], [-2.41, 1.62, 9.55], [-2.41, 5.02, 9.89], [-4.81, 0.03, 11.45], [-4.81, 3.36, 11.47], [-2.41, 6.8, 11.48], [-2.4, 5.1, 13.14], [-2.4, 1.7, 13.14], [-4.81, 3.4, 14.84], [-4.81, 0.0, 14.84], [-2.4, 3.4, 14.84], [-2.4, 1.7, 16.54], [-2.4, 5.1, 16.54], [-4.81, 0.0, 18.24], [-4.81, 3.4, 18.24], [-2.4, 0.0, 18.24], [-2.4, 5.1, 19.94], [-2.4, 1.7, 19.94], [-4.81, 3.4, 21.64], [-4.81, 0.0, 21.64], [-2.4, 3.4, 21.64], [-2.4, 1.7, 23.34], [-2.4, 5.1, 23.34], [-4.82, 0.01, 25.01], [-4.83, 3.41, 24.98], [-2.41, 0.01, 24.97], [-2.42, 5.08, 26.74], [-2.44, 1.77, 26.66], [-4.8, 3.2, 28.58], [-4.79, 6.71, 28.21], [-2.41, 3.46, 28.34], [-2.26, 4.78, 30.25], [-7.22, 5.44, 6.71], [-0.0, 3.31, 8.02], [-0.0, 6.73, 8.11], [-7.22, 3.6, 8.06], [-7.21, 1.62, 9.55], [-7.21, 5.02, 9.89], [-0.0, 0.03, 11.45], [-0.0, 3.36, 11.47], [-7.22, 6.8, 11.48], [-7.21, 5.1, 13.14], [-7.21, 1.7, 13.14], [0.0, 3.4, 14.84], [0.0, 0.0, 14.84], [-7.21, 3.4, 14.84], [-7.21, 1.7, 16.54], [-7.21, 5.1, 16.54], [0.0, 0.0, 18.24], [0.0, 3.4, 18.24], [-7.21, 0.0, 18.24], [-7.21, 5.1, 19.94], [-7.21, 1.7, 19.94], [0.0, 3.4, 21.64], [0.0, 0.0, 21.64], [-7.21, 3.4, 21.64], [-7.21, 1.7, 23.34], [-7.21, 5.1, 23.34], [-9.61, 0.01, 25.04], [-9.6, 3.38, 25.0], [-7.21, 0.0, 25.04], [-7.2, 5.06, 26.77], [-7.18, 1.69, 26.88], [-9.61, 3.15, 28.42], [-0.04, 6.64, 28.3], [-7.22, 3.51, 28.42], [-7.28, 4.96, 30.34], [-9.39, 4.28, 50.11], [-7.3, 3.8, 50.89], [-9.23, 6.62, 49.09], [-0.6, 2.45, 49.03], [-0.02, 4.13, 47.57], [-7.27, 3.94, 47.18], [-9.54, 0.79, 45.52], [-0.81, 2.93, 45.52], [-9.54, 4.19, 43.74], [-7.22, 4.07, 43.74], [-9.54, 0.79, 41.95], [-0.81, 2.93, 41.95], [-9.54, 4.19, 40.17], [-7.22, 4.07, 40.17], [-9.54, 0.79, 38.39], [-0.81, 2.93, 38.39], [-9.54, 4.19, 36.61], [-7.22, 4.07, 36.61], [-1.3, 6.57, 34.51], [-0.68, 2.74, 34.83], [-9.5, 4.52, 33.76], [-7.3, 4.27, 33.15], [-0.39, 0.89, 30.54], [-0.17, 3.16, 31.13], [-2.98, 6.55, 50.11], [-0.89, 6.06, 50.89], [-2.82, 2.08, 49.09], [-3.81, 4.71, 49.03], [-3.22, 6.4, 47.57], [-0.86, 6.21, 47.18], [-3.13, 3.05, 45.52], [-4.01, 5.2, 45.52], [-3.13, 6.45, 43.74], [-0.81, 6.33, 43.74], [-3.13, 3.05, 41.95], [-4.01, 5.2, 41.95], [-3.13, 6.45, 40.17], [-0.81, 6.33, 40.17], [-3.13, 3.05, 38.39], [-4.01, 5.2, 38.39], [-3.13, 6.45, 36.61], [-0.81, 6.33, 36.61], [-2.72, 1.86, 34.73], [-4.0, 4.58, 34.91], [-3.82, 6.52, 34.03], [-0.79, 6.25, 32.42], [-2.48, 0.58, 29.19], [-4.72, 4.12, 31.11], [-6.18, 2.02, 50.11], [-4.1, 1.53, 50.89], [-6.02, 4.35, 49.09], [-7.01, 0.18, 49.03], [-6.43, 1.86, 47.57], [-4.07, 1.68, 47.18], [-6.33, 5.32, 45.52], [-7.22, 0.66, 45.52], [-6.33, 1.92, 43.74], [-4.01, 1.8, 43.74], [-6.33, 5.32, 41.95], [-7.22, 0.66, 41.95], [-6.33, 1.92, 40.17], [-4.01, 1.8, 40.17], [-6.33, 5.32, 38.39], [-7.22, 0.66, 38.39], [-6.33, 1.92, 36.61], [-4.01, 1.8, 36.61], [-6.01, 5.57, 35.08], [-7.18, 0.65, 34.87], [-7.02, 2.06, 33.13], [-3.85, 1.44, 32.75], [-4.56, 0.67, 30.6], [-6.89, 0.8, 31.24]], "relaxed_positions_A": [[-2.41, 5.44, 6.71], [-4.81, 3.31, 8.02], [-4.81, 6.73, 8.11], [-2.41, 3.6, 8.06], [-2.41, 1.62, 9.55], [-2.41, 5.02, 9.89], [-4.81, 0.03, 11.45], [-4.81, 3.36, 11.47], [-2.41, 6.8, 11.48], [-2.4, 5.1, 13.14], [-2.4, 1.7, 13.14], [-4.81, 3.4, 14.84], [-4.81, 0.0, 14.84], [-2.4, 3.4, 14.84], [-2.4, 1.7, 16.54], [-2.4, 5.1, 16.54], [-4.81, 0.0, 18.24], [-4.81, 3.4, 18.24], [-2.4, 0.0, 18.24], [-2.4, 5.1, 19.94], [-2.4, 1.7, 19.94], [-4.81, 3.4, 21.64], [-4.81, 0.0, 21.64], [-2.4, 3.4, 21.64], [-2.4, 1.7, 23.34], [-2.4, 5.1, 23.34], [-4.81, 0.02, 25.01], [-4.82, 3.41, 25.02], [-2.4, 0.02, 24.98], [-2.4, 5.08, 26.72], [-2.41, 1.77, 26.65], [-4.79, 3.22, 28.51], [-4.78, 6.69, 28.24], [-2.4, 3.45, 28.33], [-2.3, 4.78, 30.2], [-7.22, 5.44, 6.71], [-0.0, 3.31, 8.02], [-0.0, 6.73, 8.11], [-7.22, 3.6, 8.06], [-7.21, 1.62, 9.55], [-7.21, 5.02, 9.89], [-0.0, 0.03, 11.45], [-0.0, 3.36, 11.47], [-7.22, 6.8, 11.48], [-7.21, 5.1, 13.14], [-7.21, 1.7, 13.14], [0.0, 3.4, 14.84], [0.0, 0.0, 14.84], [-7.21, 3.4, 14.84], [-7.21, 1.7, 16.54], [-7.21, 5.1, 16.54], [0.0, 0.0, 18.24], [0.0, 3.4, 18.24], [-7.21, 0.0, 18.24], [-7.21, 5.1, 19.94], [-7.21, 1.7, 19.94], [0.0, 3.4, 21.64], [0.0, 0.0, 21.64], [-7.21, 3.4, 21.64], [-7.21, 1.7, 23.34], [-7.21, 5.1, 23.34], [-9.61, 0.02, 25.02], [-9.6, 3.4, 25.02], [-7.21, 0.01, 25.05], [-7.21, 5.05, 26.74], [-7.2, 1.68, 26.89], [-9.61, 3.17, 28.44], [-0.05, 6.61, 28.32], [-7.21, 3.51, 28.4], [-7.18, 5.07, 30.21], [-9.32, 4.2, 50.17], [-7.24, 3.72, 50.96], [-9.16, 6.54, 49.16], [-0.54, 2.37, 49.1], [0.05, 4.05, 47.63], [-7.21, 3.86, 47.25], [-9.47, 0.71, 45.58], [-0.74, 2.85, 45.58], [-9.47, 4.11, 43.8], [-7.15, 3.99, 43.8], [-9.47, 0.71, 42.02], [-0.74, 2.85, 42.02], [-9.47, 4.11, 40.24], [-7.15, 3.99, 40.24], [-9.47, 0.71, 38.46], [-0.74, 2.85, 38.46], [-9.47, 4.11, 36.67], [-7.15, 3.99, 36.67], [-1.33, 6.47, 34.57], [-0.66, 2.81, 34.88], [-9.61, 4.46, 33.54], [-7.32, 4.26, 33.15], [-0.45, 0.89, 30.53], [-0.27, 3.13, 31.18], [-2.91, 6.47, 50.17], [-0.82, 5.98, 50.96], [-2.75, 2.0, 49.16], [-3.74, 4.63, 49.1], [-3.16, 6.32, 47.63], [-0.79, 6.13, 47.25], [-3.06, 2.97, 45.58], [-3.95, 5.12, 45.58], [-3.06, 6.37, 43.8], [-0.74, 6.25, 43.8], [-3.06, 2.97, 42.02], [-3.95, 5.12, 42.02], [-3.06, 6.37, 40.24], [-0.74, 6.25, 40.24], [-3.06, 2.97, 38.46], [-3.95, 5.12, 38.46], [-3.06, 6.37, 36.67], [-0.74, 6.25, 36.67], [-2.66, 1.8, 34.74], [-4.05, 4.53, 34.99], [-3.81, 6.45, 34.09], [-0.82, 6.28, 32.44], [-2.49, 0.55, 29.18], [-4.72, 4.02, 31.11], [-6.12, 1.94, 50.17], [-4.03, 1.45, 50.96], [-5.96, 4.27, 49.16], [-6.95, 0.1, 49.1], [-6.36, 1.78, 47.63], [-4.0, 1.6, 47.25], [-6.27, 5.24, 45.58], [-7.15, 0.58, 45.58], [-6.27, 1.84, 43.8], [-3.95, 1.72, 43.8], [-6.27, 5.24, 42.02], [-7.15, 0.58, 42.02], [-6.27, 1.84, 40.24], [-3.95, 1.72, 40.24], [-6.27, 5.24, 38.46], [-7.15, 0.58, 38.46], [-6.27, 1.84, 36.67], [-3.95, 1.72, 36.67], [-6.09, 5.49, 34.89], [-7.2, 0.62, 34.95], [-7.05, 2.05, 33.2], [-3.86, 1.38, 32.8], [-4.53, 0.71, 30.62], [-6.86, 0.79, 31.35]], "largest_force_eV_per_A": 0.042}, "notes_on_the_results": {"known_limit": "An outer plane is only partly filled on Ca₃SnO(110) (which keeps Ca of a plane of Ca₂). Such a face's bare levels may be far from a real surface's, and so may the line-up where the crystals hardly bond. The comparison with measurements didn't count these among its partly filled polar planes. The crystals have begun to react or mix, which the values include, where atoms have lost at least half of their shortest bonds to their own crystal and are bonded to the other: 1 Cu of CuCl (from Cl to Sn) and 1 Cl of CuCl (from Cu to Ca). Our DFT code often warns that a k-mesh, which is shifted off Γ, lacks the crystal's symmetry. For 107 bulk crystals with that warning, the HSE06 gaps were within 0.1 eV of VASP's. Its effect on the slabs is untested.", "warnings": ["r²SCAN all but closes Ca₃SnO's gap, so its edges are less sure.", "In r²SCAN's narrower gaps the two crystals' bands overlap, so charge that passes between them may make the offsets too small.", "The interface has rearranged, moving an atom of Cu in CuCl by 3.3 Å. The work includes that, and another search could end elsewhere."]}, "run_times": ["structure search with the learned potential PET-MAD and D3 (142 atoms): 437 s on 16 vCPUs (AMD EPYC).", "r²SCAN+rVV10 potentials and edges of a bulk crystal in our DFT code, 2 runs (2 to 5 atoms): 4 s each on 16 vCPUs (AMD EPYC).", "HSE06 band edges of a bulk crystal in our DFT code, 2 runs (2 to 5 atoms): 5 to 8 s each on 16 vCPUs (AMD EPYC).", "r²SCAN+rVV10 relaxation of a slab in our DFT code, 3 runs (70 to 142 atoms): 73 to 816 s each on 16 vCPUs (AMD EPYC).", "r²SCAN+rVV10 single point of a slab in our DFT code, 3 runs (70 to 142 atoms): 50 to 336 s each on 16 vCPUs (AMD EPYC, Intel Xeon)."]}